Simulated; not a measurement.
{"material": "Cmcm Sr₂Ta₂O₇(010) on Pnma SrHfO₃(001)", "family": "junctions of semiconductors and insulators", "design": {"substrate": "SrHfO3", "film": "Sr2Ta2O7", "fit": 1}, "method": "One abrupt interface between two stoichiometric slabs in vacuum, at 0 K, with the film strained to the substrate. Indices are on the axes of each space group's standard setting. Each crystal was relaxed beforehand in r²SCAN+rVV10 in VASP. The learned potential PET-MAD ranked its faces and endings, and with D3 chose the arrangement, and but for magnetic metals and some other magnets set the film's thinning and inner displacements and each slab's far face, which DFT holds as they are. r²SCAN+rVV10 in our DFT code (PAW, 480 eV, dipole correction) relaxed up to 6 Å on each side of the interface, and the same atoms of each slab alone, for up to three pairs of endings. The values are those of the pair with the highest work of separation less the cost of its two cuts, which is the potential's less what the bare slabs gain in DFT. Band edges are those of the unstrained bulk crystals in HSE06, plus any spin–orbit shift from r²SCAN in VASP, lined up by the atoms' potentials in each slab's middle, and followed to the interface along any field there.", "check_against_measurements": {"summary": "The valence offsets were compared with published measurements on 103 pairs, whatever face was measured, and the conduction offsets on 40, many of them derived from measured gaps. They were 0.91 and 0.93 eV off (root mean square). Half of the valence offsets were within 0.38 eV, but 19 missed by over 1 eV, and the worst by 3.9 eV. Sorted afterwards, those with a face that is said to be made neutral by a partly filled plane, or with a warning of a field, did no better than predicting no change, and those with a gap of over 6 eV were about 1.2 eV off. The work and the dipole are unchecked. About a fifth of the library was added after this comparison: most of its magnets, ordered alloys and semimetals, every crystal of over 24 atoms, and those with Pr, Nd or a noble gas.", "properties": {"valence offset": {"bar": "missed, with a mean error in a change of 0.92 eV, against a bar of 0.35 and 1.76 for predicting no change", "least_change_taken_as_resolved": "0.95 eV"}, "conduction offset": {"bar": "missed, with a mean error in a change of 0.70 eV, against a bar of 0.35 and 1.42 for predicting no change", "least_change_taken_as_resolved": "0.95 eV"}}}, "known_limit": "Our DFT code often warns that a k-mesh, which is shifted off Γ, lacks the crystal's symmetry. For 107 bulk crystals with that warning, the HSE06 gaps were within 0.1 eV of VASP's. Its effect on the slabs is untested.", "warnings": ["Nothing tests how far the two crystals would react in time, or whether this interface could be grown. Other faces, endings or oxygen contents can give very different values."], "substrate": {"formula": "SrHfO3", "space_group": "Pnma", "lattice_lengths_A": [5.779, 8.146, 5.761], "face": "(001)", "cells_in_the_ending": 1, "outer_planes_before_relaxing": "O₂, O at 0.9 Å, Sr₂Hf₂ at 1.3 Å, O at 1.7 Å", "on_the_relaxed_bare_face": "each element's outermost atom lies at a depth of 0.0 Å for O, 0.7 Å for Sr and 1.0 Å for Hf", "hse06_gap_eV": 5.74, "r2scan_rvv10_gap_without_spin_orbit_coupling_eV": 4.77, "spin_orbit_coupling_included": true, "bare_ionisation_energy_eV": 7.16, "bare_electron_affinity_eV": 1.42}, "film": {"formula": "Sr2Ta2O7", "space_group": "Cmcm", "lattice_lengths_A": [3.955, 27.185, 5.689], "face": "(010)", "cells_in_the_ending": 1, "outer_planes_before_relaxing": "SrO₂, TaO at 1.6 Å", "on_the_relaxed_bare_face": "each element's outermost atom lies at a depth of 0.0 Å for O, 0.5 Å for Sr and 1.2 Å for Ta", "note": "The lattice lengths are the unstrained crystal's, and the bare levels the strained film's.", "hse06_gap_eV": 4.36, "r2scan_rvv10_gap_without_spin_orbit_coupling_eV": 3.43, "spin_orbit_coupling_included": true, "bare_ionisation_energy_eV": 7.52, "bare_electron_affinity_eV": 3.16}, "fit": "2 cells of Sr₂Ta₂O₇(010) on 1 of SrHfO₃(001), with [001] along [100], in 47.1 Å² and 158 atoms; the film is strained by +3.0% and +1.6% in the plane and −1.5% along its normal", "values": {"valence_offset_eV": -0.36, "conduction_offset_eV": -1.74, "work_of_separation_J_per_m2": 1.19, "shortest_distance_across_A": 2.37, "interface_dipole_eV": -0.01, "alignment": "staggered (type II), with the lower conduction edge in Sr₂Ta₂O₇ and the higher valence edge in SrHfO₃"}, "standard_errors": {}, "definitions": {"valence_offset_eV": "The film's valence edge less the substrate's.", "conduction_offset_eV": "The film's conduction edge less the substrate's.", "work_of_separation_J_per_m2": "The energy to part the interface into two relaxed slabs, with the film still strained.", "shortest_distance_across_A": "The shortest distance between an atom of the substrate and one of the film.", "interface_dipole_eV": "How far joining raises the film's levels against the substrate's, from where a common vacuum level puts them."}, "search": ["the learned potential PET-MAD, with D3's dispersion, relaxed 30 placings of 2 pairs of endings, and has a work of separation of 1.22 J/m² for this one", "SrHfO₃ ends, before relaxing and in one cell of its face, in O₂, O at 0.9 Å, Sr₂Hf₂ at 1.3 Å, O at 1.7 Å", "Sr₂Ta₂O₇ ends, before relaxing and in one cell of its face, in SrO₂, TaO at 1.6 Å"], "other_endings": ["in the same DFT with SrHfO₃ ending in O, O at 0.4 Å, O at 1.2 Å, Sr₂Hf₂ at 1.6 Å (the cut goes through a plane of O₂, and leaves it partly filled, with O), which ranks 0.27 J/m² behind: valence offset −1.96 eV, conduction offset −3.35 eV, dipole −1.88 eV and work of separation 1.04 J/m², with a bare ionisation energy of 7.44 eV for SrHfO₃ and Sr–O nearest across (its joined cell's furthest atom, of Sr, moved 1.01 Å)"], "bonding": "shortest distance across 2.37 Å (Sr–O, the film's atom first); contacts within 1.17 times their covalent radii and 0.7 Å of both atoms' shortest: Sr–O 4.2 per nm² at 2.37 Å, O–Sr 4.2 per nm² at 2.50–2.59 Å", "structure": {"cell_A": [[5.779, 0.0, 0.0], [0.0, 8.146, 0.0], [0.0, 0.0, 60.48]], "symbols": "O O O Sr Hf Hf Sr O O O O O O Sr Hf Hf Sr O O O O O O Sr Hf Hf Sr O O O O O O Sr Hf Hf Sr O O O O O O Sr Hf Hf Sr O O O O O O Sr Hf Hf Sr O O O O O O Sr Hf Hf Sr O O O Sr O O Ta O O O Ta Sr O O O O Sr Ta O O O Ta O O Sr Sr O O Ta O O O Ta Sr O O O O Sr Ta O O O Ta O O Sr Sr O O Ta O O O Ta Sr O O O O Sr Ta O O O Ta O O Sr Sr O O Ta O O O Ta Sr O O O O Sr Ta O O O Ta O O Sr", "substrate_atoms": 70, "positions_from_the_learned_potential_A": [[1.9, 4.03, 7.51], [1.9, 0.05, 7.51], [5.58, 6.11, 8.04], [3.04, 2.04, 8.38], [0.24, 8.1, 8.47], [0.23, 4.12, 8.48], [3.02, 6.11, 8.22], [5.6, 2.04, 8.46], [4.12, 4.26, 9.63], [4.12, 7.96, 9.63], [1.13, 4.31, 10.2], [1.13, 7.91, 10.2], [2.74, 2.04, 10.9], [5.61, 6.11, 11.32], [2.92, 0.01, 11.28], [2.92, 4.07, 11.28], [0.15, 2.04, 11.34], [2.98, 6.11, 11.67], [4.52, 3.78, 12.57], [4.52, 0.29, 12.57], [1.63, 3.78, 12.93], [1.63, 0.29, 12.93], [0.08, 6.11, 13.79], [3.03, 2.04, 14.16], [0.0, 0.0, 14.19], [0.0, 4.07, 14.19], [2.75, 6.11, 14.22], [5.7, 2.04, 14.58], [4.15, 4.36, 15.45], [4.15, 7.85, 15.45], [1.26, 4.36, 15.81], [1.26, 7.85, 15.81], [2.81, 2.04, 16.68], [5.64, 6.11, 17.04], [2.89, 0.0, 17.07], [2.89, 4.07, 17.07], [0.14, 2.04, 17.1], [2.97, 6.11, 17.46], [4.52, 3.78, 18.33], [4.52, 0.29, 18.33], [1.63, 3.78, 18.69], [1.63, 0.29, 18.69], [0.08, 6.11, 19.56], [3.03, 2.04, 19.92], [0.0, 0.0, 19.95], [0.0, 4.07, 19.95], [2.75, 6.11, 19.98], [5.7, 2.04, 20.34], [4.15, 4.36, 21.21], [4.15, 7.85, 21.21], [1.28, 4.36, 21.58], [1.28, 7.86, 21.58], [2.79, 2.04, 22.48], [5.63, 6.11, 22.78], [2.87, 8.13, 22.87], [2.87, 4.09, 22.87], [0.19, 2.04, 22.81], [3.04, 6.11, 23.22], [4.7, 3.87, 23.89], [4.7, 0.2, 23.89], [1.76, 3.92, 24.57], [1.76, 0.15, 24.57], [0.16, 6.11, 25.5], [2.79, 2.03, 26.01], [5.62, 0.03, 25.58], [5.62, 4.04, 25.58], [2.76, 6.11, 25.88], [0.19, 2.04, 25.86], [4.01, 4.11, 26.69], [4.01, 8.1, 26.69], [1.26, 6.1, 52.5], [5.61, 8.13, 52.97], [2.69, 8.13, 52.97], [4.15, 8.14, 51.87], [4.15, 6.1, 51.55], [5.57, 8.14, 50.17], [2.72, 8.14, 50.17], [1.26, 8.13, 48.95], [4.15, 6.1, 48.96], [1.25, 6.1, 48.76], [5.59, 8.14, 47.49], [2.7, 8.14, 47.48], [4.15, 2.03, 46.21], [1.26, 2.03, 46.03], [4.15, 8.14, 46.01], [5.63, 0.01, 44.81], [2.67, 8.12, 44.81], [1.26, 2.03, 43.45], [1.26, 8.14, 43.19], [5.67, 8.12, 41.93], [2.63, 0.01, 41.93], [4.15, 2.03, 41.82], [1.26, 8.14, 39.76], [5.52, 6.12, 39.65], [2.78, 6.09, 39.65], [4.15, 6.11, 38.4], [4.15, 8.14, 38.13], [5.56, 2.01, 36.78], [2.74, 2.05, 36.78], [1.26, 6.1, 35.57], [4.15, 8.14, 35.55], [1.25, 8.14, 35.38], [5.59, 6.11, 34.1], [2.7, 6.1, 34.1], [4.13, 8.14, 32.8], [1.25, 0.01, 32.65], [4.13, 6.13, 32.63], [5.71, 6.11, 31.53], [2.78, 6.11, 31.29], [1.19, 8.14, 30.05], [1.06, 6.12, 29.73], [5.29, 2.04, 28.82], [2.38, 2.04, 28.45], [3.84, 8.14, 29.08], [1.26, 2.03, 52.5], [5.61, 4.06, 52.97], [2.69, 4.06, 52.97], [4.15, 4.06, 51.87], [4.15, 2.03, 51.55], [5.57, 4.06, 50.17], [2.72, 4.07, 50.17], [1.26, 4.06, 48.95], [4.15, 2.03, 48.96], [1.25, 2.03, 48.76], [5.59, 4.07, 47.49], [2.7, 4.06, 47.48], [4.15, 6.1, 46.21], [1.26, 6.1, 46.03], [4.15, 4.07, 46.01], [5.63, 4.08, 44.81], [2.67, 4.05, 44.81], [1.26, 6.1, 43.45], [1.26, 4.06, 43.19], [5.67, 4.05, 41.93], [2.63, 4.08, 41.93], [4.15, 6.1, 41.82], [1.26, 4.07, 39.76], [5.52, 2.05, 39.65], [2.78, 2.02, 39.65], [4.15, 2.03, 38.4], [4.15, 4.07, 38.13], [5.56, 6.08, 36.78], [2.74, 6.12, 36.78], [1.26, 2.03, 35.57], [4.15, 4.07, 35.55], [1.25, 4.07, 35.38], [5.59, 2.03, 34.1], [2.7, 2.03, 34.1], [4.13, 4.07, 32.79], [1.24, 4.08, 32.65], [4.13, 2.05, 32.63], [5.72, 2.03, 31.54], [2.78, 2.03, 31.31], [1.19, 4.07, 30.05], [1.05, 2.04, 29.75], [5.31, 6.11, 28.79], [2.36, 6.11, 28.42], [3.84, 4.09, 29.07]], "relaxed_positions_A": [[1.9, 4.03, 7.51], [1.9, 0.05, 7.51], [5.58, 6.11, 8.04], [3.04, 2.04, 8.38], [0.24, 8.1, 8.47], [0.23, 4.12, 8.48], [3.02, 6.11, 8.22], [5.6, 2.04, 8.46], [4.12, 4.26, 9.63], [4.12, 7.96, 9.63], [1.13, 4.31, 10.2], [1.13, 7.91, 10.2], [2.74, 2.04, 10.9], [5.61, 6.11, 11.32], [2.92, 0.01, 11.28], [2.92, 4.07, 11.28], [0.15, 2.04, 11.34], [2.98, 6.11, 11.67], [4.52, 3.78, 12.57], [4.52, 0.29, 12.57], [1.63, 3.78, 12.93], [1.63, 0.29, 12.93], [0.08, 6.11, 13.79], [3.03, 2.04, 14.16], [0.0, 0.0, 14.19], [0.0, 4.07, 14.19], [2.75, 6.11, 14.22], [5.7, 2.04, 14.58], [4.15, 4.36, 15.45], [4.15, 7.85, 15.45], [1.26, 4.36, 15.81], [1.26, 7.85, 15.81], [2.81, 2.04, 16.68], [5.64, 6.11, 17.04], [2.89, 0.0, 17.07], [2.89, 4.07, 17.07], [0.14, 2.04, 17.1], [2.97, 6.11, 17.46], [4.52, 3.78, 18.33], [4.52, 0.29, 18.33], [1.63, 3.78, 18.69], [1.63, 0.29, 18.69], [0.08, 6.11, 19.56], [3.03, 2.04, 19.92], [0.0, 0.0, 19.95], [0.0, 4.07, 19.95], [2.75, 6.11, 19.98], [5.7, 2.04, 20.34], [4.15, 4.36, 21.21], [4.15, 7.85, 21.21], [1.27, 4.35, 21.59], [1.27, 7.87, 21.59], [2.8, 2.04, 22.49], [5.63, 6.11, 22.78], [2.88, 8.13, 22.86], [2.88, 4.09, 22.86], [0.19, 2.04, 22.8], [3.05, 6.11, 23.21], [4.7, 3.86, 23.9], [4.7, 0.21, 23.9], [1.76, 3.93, 24.58], [1.77, 0.15, 24.58], [0.17, 6.11, 25.51], [2.81, 2.04, 25.99], [5.64, 0.03, 25.58], [5.64, 4.04, 25.58], [2.78, 6.11, 25.86], [0.21, 2.04, 25.86], [4.03, 4.11, 26.69], [4.03, 8.11, 26.69], [1.25, 6.11, 52.52], [5.6, 8.15, 52.98], [2.67, 8.15, 52.98], [4.14, 8.15, 51.89], [4.14, 6.11, 51.56], [5.56, 8.15, 50.18], [2.71, 8.15, 50.18], [1.25, 8.15, 48.97], [4.14, 6.11, 48.98], [1.24, 6.12, 48.78], [5.58, 8.16, 47.5], [2.69, 8.15, 47.5], [4.13, 2.04, 46.22], [1.24, 2.04, 46.05], [4.13, 8.15, 46.03], [5.61, 0.02, 44.82], [2.66, 8.13, 44.82], [1.24, 2.04, 43.47], [1.24, 8.15, 43.2], [5.65, 8.14, 41.94], [2.62, 0.02, 41.95], [4.13, 2.04, 41.84], [1.25, 8.15, 39.77], [5.5, 6.13, 39.67], [2.76, 6.1, 39.67], [4.13, 6.12, 38.41], [4.13, 8.15, 38.15], [5.55, 2.02, 36.8], [2.72, 2.06, 36.79], [1.24, 6.11, 35.59], [4.13, 8.15, 35.57], [1.24, 8.15, 35.39], [5.58, 6.12, 34.12], [2.69, 6.11, 34.12], [4.12, 8.15, 32.81], [1.23, -0.0, 32.66], [4.13, 6.1, 32.64], [5.7, 6.11, 31.54], [2.77, 6.12, 31.31], [1.2, 8.15, 30.07], [1.07, 6.11, 29.75], [5.3, 2.04, 28.84], [2.37, 2.04, 28.45], [3.84, 8.14, 29.06], [1.25, 2.04, 52.52], [5.6, 4.07, 52.98], [2.67, 4.07, 52.98], [4.14, 4.08, 51.89], [4.14, 2.04, 51.56], [5.56, 4.08, 50.18], [2.71, 4.08, 50.18], [1.25, 4.07, 48.97], [4.14, 2.04, 48.98], [1.24, 2.04, 48.78], [5.58, 4.08, 47.5], [2.69, 4.08, 47.5], [4.13, 6.12, 46.22], [1.24, 6.11, 46.05], [4.13, 4.08, 46.03], [5.61, 4.09, 44.82], [2.66, 4.06, 44.82], [1.24, 6.12, 43.47], [1.24, 4.08, 43.2], [5.65, 4.06, 41.94], [2.62, 4.1, 41.95], [4.13, 6.12, 41.84], [1.25, 4.08, 39.77], [5.5, 2.06, 39.67], [2.76, 2.03, 39.67], [4.13, 2.05, 38.41], [4.13, 4.08, 38.15], [5.55, 6.1, 36.8], [2.72, 6.13, 36.79], [1.24, 2.04, 35.59], [4.13, 4.08, 35.57], [1.24, 4.08, 35.39], [5.58, 2.05, 34.12], [2.69, 2.04, 34.12], [4.12, 4.08, 32.81], [1.23, 4.07, 32.66], [4.12, 2.03, 32.64], [5.71, 2.04, 31.55], [2.76, 2.04, 31.33], [1.2, 4.08, 30.07], [1.07, 2.03, 29.76], [5.31, 6.11, 28.81], [2.35, 6.11, 28.41], [3.84, 4.08, 29.06]], "largest_force_eV_per_A": 0.028}, "run_times": ["structure search with the learned potential PET-MAD and D3 (158 atoms): 396 s on 16 vCPUs (AMD EPYC).", "r²SCAN+rVV10 potentials and edges of a bulk crystal in our DFT code, 2 runs (20 to 22 atoms): 7 to 13 s each on 16 vCPUs (AMD EPYC).", "HSE06 band edges of a bulk crystal in our DFT code, 2 runs (20 to 22 atoms): 16 to 32 s each on 60 vCPUs (AMD EPYC, Intel Xeon).", "r²SCAN+rVV10 relaxation of a slab in our DFT code, 5 runs (70 to 158 atoms): 98 to 1,197 s each on 16 vCPUs (Intel Xeon).", "r²SCAN+rVV10 single point of a slab in our DFT code, 5 runs (70 to 158 atoms): 66 to 463 s each on 16 vCPUs (Intel Xeon)."]}